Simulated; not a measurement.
{"material": "Fd-3m YIr₂(111) on P6₃/mmc LiO(0001)", "family": "metals on semiconductors and insulators", "design": {"substrate": "LiO", "film": "YIr2", "fit": 1}, "method": "One abrupt interface between two stoichiometric slabs in vacuum, at 0 K, with the film strained to the substrate. Indices are on the axes of each space group's standard setting. Each crystal was relaxed beforehand in r²SCAN+rVV10 in VASP. The learned potential PET-MAD ranked its faces and endings, and with D3 chose the arrangement, and but for magnetic metals and some other magnets set the film's thinning and inner displacements and each slab's far face, which DFT holds as they are. r²SCAN+rVV10 in our DFT code (PAW, 480 eV, dipole correction) relaxed up to 6 Å on each side of the interface, and the same atoms of each slab alone, for up to three pairs of endings. The values are those of the pair with the highest work of separation less the cost of its two cuts, which is the potential's less what the bare slabs gain in DFT. Band edges are those of the unstrained bulk crystals in HSE06, plus any spin–orbit shift from r²SCAN in VASP, lined up by the atoms' potentials in each slab's middle, and followed to the interface along any field there.", "check_against_measurements": {"summary": "The barriers were compared with published measurements on 249 pairs, whatever face was measured and with a pair's two barriers related by its measured gap, and were 0.45 eV off for electrons and 0.53 for holes (root mean square), with the largest misses on wide gaps. Their differences between two substrates under one metal beat predicting none, though for electrons only narrowly without the gaps of over 5 eV, but those between two metals on one substrate didn't: they were 0.44 eV off against 0.38, though 70% of those measured at 0.2 eV or more had the right sign. The works were compared with those of 62 pairs, mostly from liquid drops on ceramics or glass and then raised by 28% (the median by which the solid metals' calculated surface energies exceed their liquids' measured surface tensions), and were 0.76 J/m² too high on average, most of all on nitrides, SiC and diamond, and their differences were worse than predicting none (1.04 against 0.54 J/m²). The dipole is unchecked. Where two metals' barriers were calculated to differ by 0.65 eV or more, the measured difference was typically a third of that, so a ranking of metals is the calculation's, and may not hold in real contacts. The 25 electron barriers that were calculated at 0.6 eV or less, with 1.5 eV or more for holes, were 0.5 eV too low on average. About a fifth of the library was added after this comparison: most of its magnets, ordered alloys and semimetals, every crystal of over 24 atoms, and those with Pr, Nd or a noble gas. Eleven electron barriers with those metals, seven of them Cr's, were then 0.77 eV off, or 0.43 without Cr on BN, which was 2.2 eV too low. Three more were stopped unfinished.", "properties": {"electron barrier": {"bar": "missed, with an error in a change of substrate of 0.63 eV, against a bar of 0.40 and 1.31 for predicting no change", "least_change_taken_as_resolved": "0.65 eV"}, "hole barrier": {"bar": "missed, with an error in a change of substrate of 0.80 eV, against a bar of 0.40 and 1.71 for predicting no change", "least_change_taken_as_resolved": "0.8 eV"}}, "failed": {"a barrier's change between two metals on one substrate": "an error of 0.44 eV, against a bar of 0.40 and 0.38 for predicting no change", "work of separation": "an error in a change of 1.04 J/m², against a bar of 0.45 and 0.54 for predicting no change"}}, "known_limit": "Against measurements of liquid metals on crystals with a gap, this method's works of separation did worse than predicting no change. They are those of ideal, clean faces, and can be many times the measured ones, above all on diamond, SiC and nitrides.", "warnings": ["Nothing tests how far the two crystals would react in time, or whether this interface could be grown. Other faces, endings or oxygen contents can give very different values."], "caution": "Some of these results are doubtful; see the notes after them.", "substrate": {"formula": "LiO", "space_group": "P6_3/mmc", "lattice_lengths_A": [3.1, 3.1, 7.562], "face": "(0001)", "cells_in_the_ending": 2, "outer_planes_before_relaxing": "Li, O₂ at 1.1 Å, Li₂ at 1.9 Å, O₂ at 2.7 Å", "on_the_relaxed_bare_face": "each element's outermost atom lies at a depth of 0.0 Å for Li and 0.6 Å for O", "hse06_gap_eV": 4.36, "r2scan_rvv10_gap_without_spin_orbit_coupling_eV": 2.72, "spin_orbit_coupling_included": false, "bare_ionisation_energy_eV": 4.11, "bare_electron_affinity_eV": -0.25}, "film": {"formula": "YIr2", "space_group": "Fd-3m", "lattice_lengths_A": [7.514, 7.514, 7.514], "face": "(111)", "cells_in_the_ending": 1, "outer_planes_before_relaxing": "Y, Ir at 0.5 Å, Y at 1.1 Å, Ir₃ at 2.7 Å", "on_the_relaxed_bare_face": "each element's outermost atom lies at a depth of 0.0 Å for Y and 0.4 Å for Ir", "note": "The lattice lengths are the unstrained crystal's, and the bare levels the strained film's.", "bare_work_function_eV": 3.85}, "fit": "2 cells of YIr₂(111) on 6 of LiO(0001), with [10-1] along [01-10], in 49.9 Å² and 156 atoms; the film is strained by +1.1% and +1.1% in the plane and −0.7% along its normal", "values": {"electron_barrier_eV": 1.81, "hole_barrier_eV": 2.56, "work_of_separation_J_per_m2": 6.7, "shortest_distance_across_A": 2.11, "interface_dipole_eV": 2.29}, "standard_errors": {}, "definitions": {"electron_barrier_eV": "The substrate's conduction edge less the Fermi level.", "hole_barrier_eV": "The Fermi level less the substrate's valence edge.", "work_of_separation_J_per_m2": "The energy to part the interface into two relaxed slabs, with the film still strained.", "shortest_distance_across_A": "The shortest distance between an atom of the substrate and one of the film.", "interface_dipole_eV": "How far joining raises the film's levels against the substrate's, from where a common vacuum level puts them."}, "search": ["the learned potential PET-MAD, with D3's dispersion, relaxed 30 placings of 3 pairs of endings, and has a work of separation of 6.67 J/m² for this one", "LiO(0001) is made neutral by a partly filled outer plane, and ends, before relaxing and in 2 cells of its face, in Li, O₂ at 1.1 Å, Li₂ at 1.9 Å, O₂ at 2.7 Å", "YIr₂ ends, before relaxing and in one cell of its face, in Y, Ir at 0.5 Å, Y at 1.1 Å, Ir₃ at 2.7 Å"], "other_endings": [], "bonding": "shortest distance across 2.11 Å (Y–O, the film's atom first); contacts within 1.17 times their covalent radii and 0.7 Å of both atoms' shortest: Y–O 24.0 per nm² at 2.11–2.37 Å, Ir–O 8.0 per nm² at 2.19–2.31 Å, Ir–Li 2.0 per nm² at 2.71 Å", "structure": {"cell_A": [[-4.651, -2.685, 0.0], [4.651, -8.055, 0.0], [0.0, 0.0, 44.8]], "symbols": "Li O O Li Li O O Li Li O O Li Li O O Li Li O O Li Li O O Li Li O O Li Li O O Li Li O O Li Li O O Li Li O O Li Li O O Li Li O O Li Li O O Li Li O O Li Li O O Li Li O O Li Li O O Li Li O O Li Li O O Li Li O O Li Li O O Li Li O O Li Li O O Li Li O O Li Li O O Li Li O O Li Li O O Li Li O O Li Li O O Li Ir Ir Ir Y Ir Y Ir Ir Ir Y Ir Y Ir Ir Ir Y Ir Y Ir Ir Ir Y Ir Y Ir Ir Ir Y Ir Y Ir Ir Ir Y Ir Y", "substrate_atoms": 120, "positions_from_the_learned_potential_A": [[3.07, -5.39, 6.96], [0.07, -3.54, 7.69], [-1.59, -6.29, 7.53], [1.47, -4.53, 8.44], [0.09, -7.1, 8.22], [0.02, -3.57, 9.22], [-1.58, -6.28, 9.06], [-1.54, -8.05, 10.23], [-0.01, -5.38, 10.25], [1.55, -4.48, 11.35], [-0.0, -7.16, 11.35], [-0.0, -3.58, 12.12], [-1.55, -6.27, 12.12], [1.55, -4.48, 12.89], [-0.0, -7.16, 12.89], [-1.55, -8.06, 14.01], [-0.0, -5.37, 14.01], [-0.0, -3.58, 15.13], [-1.55, -6.27, 15.13], [1.55, -4.48, 15.9], [-0.0, -7.16, 15.9], [-0.0, -3.58, 16.67], [-1.55, -6.27, 16.67], [-1.55, -8.06, 17.8], [-0.0, -5.37, 17.8], [1.55, -4.48, 18.92], [-0.0, -7.16, 18.92], [-0.0, -3.58, 19.69], [-1.55, -6.27, 19.69], [1.6, -4.46, 20.45], [-0.01, -7.16, 20.45], [-1.35, -8.32, 21.51], [0.29, -5.13, 21.66], [0.39, -3.65, 23.01], [-1.41, -5.79, 23.98], [2.04, -4.5, 23.5], [-0.09, -7.05, 23.44], [-1.09, -3.41, 25.93], [1.57, -4.49, 26.07], [0.16, -4.8, 24.57], [1.52, -2.71, 6.96], [-1.48, -0.86, 7.69], [-3.14, -3.61, 7.53], [-0.08, -1.84, 8.44], [-1.46, -4.42, 8.22], [-1.53, -0.89, 9.22], [-3.13, -3.59, 9.06], [-3.09, -5.37, 10.23], [-1.56, -2.69, 10.25], [-0.0, -1.79, 11.35], [-1.55, -4.48, 11.35], [-1.55, -0.9, 12.12], [-3.1, -3.58, 12.12], [-0.0, -1.79, 12.89], [-1.55, -4.48, 12.89], [-3.1, -5.37, 14.01], [-1.55, -2.69, 14.01], [-1.55, -0.9, 15.13], [-3.1, -3.58, 15.13], [-0.0, -1.79, 15.9], [-1.55, -4.48, 15.9], [-1.55, -0.9, 16.67], [-3.1, -3.58, 16.67], [-3.1, -5.37, 17.8], [-1.55, -2.69, 17.8], [-0.0, -1.79, 18.92], [-1.55, -4.48, 18.92], [-1.55, -0.9, 19.69], [-3.1, -3.58, 19.69], [-0.01, -1.8, 20.44], [-1.54, -4.45, 20.47], [1.42, -2.73, 21.54], [-1.57, -2.47, 21.43], [-1.53, -1.07, 22.87], [-3.08, -3.58, 22.51], [0.09, -1.83, 23.23], [-1.39, -4.15, 23.11], [1.89, -9.05, 25.9], [-3.18, -3.36, 24.01], [-1.82, -2.02, 24.64], [-0.03, -0.02, 6.96], [1.62, -6.23, 7.69], [-0.04, -8.98, 7.53], [3.02, -7.21, 8.44], [1.64, -9.79, 8.22], [1.57, -6.26, 9.22], [-0.03, -8.96, 9.06], [-4.64, -2.68, 10.23], [1.54, -8.06, 10.25], [3.1, -7.16, 11.35], [1.55, -9.85, 11.35], [1.55, -6.27, 12.12], [-0.0, -8.95, 12.12], [3.1, -7.16, 12.89], [1.55, -9.85, 12.89], [0.0, 0.0, 14.01], [1.55, -8.06, 14.01], [1.55, -6.27, 15.13], [-0.0, -8.95, 15.13], [3.1, -7.16, 15.9], [1.55, -9.85, 15.9], [1.55, -6.27, 16.67], [-0.0, -8.95, 16.67], [0.0, 0.0, 17.8], [1.55, -8.06, 17.8], [3.1, -7.16, 18.92], [1.55, -9.85, 18.92], [1.55, -6.27, 19.69], [-0.0, -8.95, 19.69], [3.08, -7.2, 20.44], [1.53, -9.84, 20.44], [4.42, -8.17, 21.58], [1.41, -8.03, 21.56], [1.57, -6.31, 22.62], [-0.11, -8.85, 22.88], [3.07, -7.32, 23.35], [1.44, -9.82, 22.85], [1.52, -6.33, 24.12], [-0.79, -8.8, 26.04], [0.38, -9.08, 24.66], [4.25, -8.25, 37.83], [1.97, -9.59, 37.83], [-0.4, -8.22, 37.84], [1.94, -6.9, 36.61], [0.39, -9.57, 35.74], [-1.16, -1.52, 35.3], [1.18, -8.21, 33.66], [3.47, -6.89, 33.66], [-3.48, -2.88, 33.67], [-1.16, -1.52, 32.03], [1.93, -6.88, 31.5], [0.39, -9.56, 30.92], [2.73, -5.51, 29.48], [0.46, -6.94, 29.19], [2.7, -8.2, 29.25], [0.47, -9.73, 27.57], [-1.21, -1.6, 27.26], [1.86, -6.84, 26.32], [-0.4, -5.57, 37.83], [1.97, -4.21, 37.83], [-0.4, -2.85, 37.84], [-2.71, -4.21, 36.61], [0.39, -4.2, 35.74], [-1.16, -6.89, 35.3], [1.18, -2.84, 33.66], [-1.18, -4.21, 33.66], [1.17, -5.57, 33.67], [-1.16, -6.89, 32.03], [-2.7, -4.19, 31.51], [0.39, -4.21, 30.95], [-1.94, -2.81, 29.49], [0.45, -1.59, 29.22], [-2.03, -5.57, 29.24], [0.07, -4.22, 27.65], [-1.22, -7.06, 27.26], [-2.62, -5.02, 25.52]], "relaxed_positions_A": [[3.07, -5.39, 6.96], [0.07, -3.54, 7.69], [-1.59, -6.29, 7.53], [1.47, -4.53, 8.44], [0.09, -7.1, 8.22], [0.02, -3.57, 9.22], [-1.58, -6.28, 9.06], [-1.54, -8.05, 10.23], [-0.01, -5.38, 10.25], [1.55, -4.48, 11.35], [0.0, -7.16, 11.35], [0.0, -3.58, 12.12], [-1.55, -6.27, 12.12], [1.55, -4.48, 12.89], [0.0, -7.16, 12.89], [-1.55, -8.06, 14.01], [0.0, -5.37, 14.01], [0.0, -3.58, 15.13], [-1.55, -6.27, 15.13], [1.55, -4.48, 15.9], [0.0, -7.16, 15.9], [0.0, -3.58, 16.67], [-1.55, -6.27, 16.67], [-1.55, -8.06, 17.8], [0.0, -5.37, 17.8], [1.55, -4.48, 18.92], [0.0, -7.16, 18.92], [0.0, -3.58, 19.69], [-1.55, -6.27, 19.69], [1.59, -4.46, 20.45], [-0.01, -7.17, 20.45], [-1.35, -8.33, 21.55], [0.28, -5.12, 21.7], [0.38, -3.65, 23.04], [-1.42, -5.8, 24.0], [2.02, -4.52, 23.59], [-0.09, -7.05, 23.5], [-1.08, -3.44, 25.96], [1.53, -4.49, 26.11], [0.1, -4.71, 24.66], [1.52, -2.71, 6.96], [-1.48, -0.86, 7.69], [-3.14, -3.61, 7.53], [-0.08, -1.84, 8.44], [-1.46, -4.42, 8.22], [-1.53, -0.89, 9.22], [-3.13, -3.59, 9.06], [-3.09, -5.37, 10.23], [-1.56, -2.69, 10.25], [0.0, -1.79, 11.35], [-1.55, -4.48, 11.35], [-1.55, -0.9, 12.12], [-3.1, -3.58, 12.12], [0.0, -1.79, 12.89], [-1.55, -4.48, 12.89], [-3.1, -5.37, 14.01], [-1.55, -2.69, 14.01], [-1.55, -0.9, 15.13], [-3.1, -3.58, 15.13], [0.0, -1.79, 15.9], [-1.55, -4.48, 15.9], [-1.55, -0.9, 16.67], [-3.1, -3.58, 16.67], [-3.1, -5.37, 17.8], [-1.55, -2.69, 17.8], [0.0, -1.79, 18.92], [-1.55, -4.48, 18.92], [-1.55, -0.9, 19.69], [-3.1, -3.58, 19.69], [-0.02, -1.8, 20.44], [-1.55, -4.45, 20.46], [1.42, -2.74, 21.59], [-1.58, -2.48, 21.46], [-1.52, -1.08, 22.88], [-3.1, -3.58, 22.53], [0.09, -1.83, 23.26], [-1.42, -4.14, 23.16], [1.89, -9.04, 25.96], [-3.16, -3.38, 24.02], [-1.79, -2.02, 24.73], [-0.03, -0.02, 6.96], [1.62, -6.23, 7.69], [-0.04, -8.98, 7.53], [3.02, -7.21, 8.44], [1.64, -9.79, 8.22], [1.57, -6.26, 9.22], [-0.03, -8.96, 9.06], [-4.64, -2.68, 10.23], [1.54, -8.06, 10.25], [3.1, -7.16, 11.35], [1.55, -9.85, 11.35], [1.55, -6.27, 12.12], [0.0, -8.95, 12.12], [3.1, -7.16, 12.89], [1.55, -9.85, 12.89], [0.0, 0.0, 14.01], [1.55, -8.06, 14.01], [1.55, -6.27, 15.13], [0.0, -8.95, 15.13], [3.1, -7.16, 15.9], [1.55, -9.85, 15.9], [1.55, -6.27, 16.67], [0.0, -8.95, 16.67], [0.0, 0.0, 17.8], [1.55, -8.06, 17.8], [3.1, -7.16, 18.92], [1.55, -9.85, 18.92], [1.55, -6.27, 19.69], [0.0, -8.95, 19.69], [3.08, -7.2, 20.44], [1.53, -9.84, 20.44], [4.42, -8.17, 21.6], [1.42, -8.03, 21.59], [1.57, -6.32, 22.65], [-0.11, -8.86, 22.92], [3.08, -7.34, 23.4], [1.44, -9.83, 22.92], [1.54, -6.37, 24.14], [-0.8, -8.82, 26.12], [0.36, -9.09, 24.74], [4.28, -8.26, 37.89], [1.99, -9.59, 37.89], [-0.38, -8.23, 37.9], [1.96, -6.9, 36.67], [0.41, -9.58, 35.8], [-1.14, -1.53, 35.35], [1.2, -8.22, 33.72], [3.5, -6.9, 33.71], [-3.45, -2.89, 33.72], [-1.14, -1.53, 32.08], [1.96, -6.87, 31.55], [0.41, -9.57, 31.0], [2.75, -5.52, 29.52], [0.48, -6.95, 29.27], [2.68, -8.21, 29.31], [0.49, -9.72, 27.62], [-1.16, -1.58, 27.33], [1.86, -6.82, 26.35], [-0.37, -5.57, 37.89], [1.99, -4.22, 37.89], [-0.38, -2.85, 37.9], [-2.69, -4.22, 36.67], [0.41, -4.21, 35.8], [-1.14, -6.9, 35.35], [1.2, -2.85, 33.72], [-1.16, -4.21, 33.71], [1.2, -5.57, 33.72], [-1.14, -6.9, 32.08], [-2.67, -4.19, 31.56], [0.42, -4.21, 31.02], [-1.91, -2.82, 29.52], [0.48, -1.56, 29.28], [-2.03, -5.57, 29.3], [0.06, -4.22, 27.7], [-1.18, -7.03, 27.32], [-2.62, -5.05, 25.57]], "largest_force_eV_per_A": 0.031}, "notes_on_the_results": {"warnings": ["LiO's bare levels, and so the dipole, are those of its partly filled plane, and may be far from a real surface's. So may the line-up, where the crystals hardly bond.", "The joined cell has rearranged, moving an atom of O in LiO by 2.6 Å and an atom of Y in YIr₂ by 1.4 Å, and another search could end elsewhere.", "The crystals have begun to react or mix, and the values include that. These atoms have lost at least half of their shortest bonds to their own crystal, and are bonded to the other: 4 O of LiO (from O to Y) and 1 O of LiO (from O to Ir)."]}, "run_times": ["structure search with the learned potential PET-MAD and D3 (156 atoms): 623 s on 16 vCPUs (AMD EPYC).", "r²SCAN+rVV10 potentials and edges of a bulk crystal in our DFT code (8 atoms): 4 s on 16 vCPUs (AMD EPYC).", "HSE06 band edges of a bulk crystal in our DFT code (8 atoms): 3 s on 16 vCPUs (AMD EPYC).", "r²SCAN+rVV10 relaxation of a slab in our DFT code, 3 runs (36 to 156 atoms): 47 to 505 s each on 16 vCPUs (AMD EPYC, Intel Xeon).", "r²SCAN+rVV10 single point of a slab in our DFT code, 3 runs (36 to 156 atoms): 40 to 248 s each on 16 vCPUs (AMD EPYC, Intel Xeon)."]}